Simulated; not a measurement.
{"title": "Electromigration barriers: the Lu vacancy in Al2Lu", "crystal": {"formula": "Al2Lu", "structure": "C15", "space group": "Fd-3m (227)", "r²SCAN conventional cell's edges in Å, and its angles": [7.704, 7.704, 7.704, 90.0, 90.0, 90.0]}, "method": "Plane-wave PAW DFT in our DFT code, in a periodic cell of 96 sites, at the perfect crystal's lattice at 0 K, with no spin–orbit coupling or zero-point energy. The learned potential PET-MAD proposed the starting structures, and gives none of the values. Structures and vibrations are r²SCAN's, without spin, with 0.25 eV of Gaussian smearing and k-points about 0.24 Å⁻¹ apart. Energies are single points on an interpolated mesh that is three times as fine, extrapolated from 0.15 eV of smearing to none, each with a search for lower electronic and magnetic states at 0.41 Å⁻¹. PBEsol and RPBE take those structures, scaled to their own volumes of the crystal. The smooth cutoff's middle is 360 eV in r²SCAN and 360 eV in the others. Each energy is corrected to zero pressure, by r²SCAN's stress and bulk modulus.", "lab_check": "This method missed its lab check. The main method differed from the measured values of 12 energies of vacancies' formation and migration by 12% on average; 5 elements' activation energies of self-diffusion by 3% on average; 5 elements' diffusion coefficients at high temperatures by a factor of 6.9 on average (all too low); 7 tracers' activation energies in compounds by 27% on average (5 too high); and 4 tracers' diffusion coefficients in compounds by a factor of 110 on average (all too low). Those are in Al, Co, Cu, Mo, MoSi2, Ni2Si, Ni3Al, NiAl, TiAl and W, and we found no firm value for Ru, Rh or Ir. Only the compounds' tracers were outside our limits. Compounds were taken as exactly stoichiometric, though a slight excess of one element can move their energies by more than these misses.", "our_tests": "In r²SCAN, in five or six crystals of high symmetry, cells of over twice the size moved 24 single defects' formation energies by 2% on average (0.13 eV at most), and 10 vacancies' barriers by 2% (0.08 eV). One of those cells' 9 searches for an interstitial missed its lowest form, by 0.2 eV. Denser k-points moved such energies by under 1% on average, and prefactors by up to threefold. A second search, on another potential, repeated 20 of 20 defects' barriers, and VASP's single points differed on 13 by under 1% on average (0.04 eV at most). A search can still miss a lower form or route. ", "about": "As this defect travels it carries 1 Lu atom the other way. A migration barrier is the highest saddle of the lowest route found on which the defect advances without end, over the lowest form that has the same atoms, which needn't lie on that route. How much it carries depends on its number too, so the activation energy adds its formation energy, with atoms taken from or given to the bulk. That is an effective energy at 300 °C, with the chemical potentials that the bulk's single defects set at the exact composition. Rates are from classical harmonic transition-state theory, with the forms in equilibrium with each other, and are poor for barriers under about 0.15 eV. All methods use r²SCAN's vibrations of all the free atoms, in which any mode under 1.0 THz counts as that, but for a saddle's unstable one. Diffusion is that of a walk on the listed hops. A hop with no prefactor of its own takes that of r²SCAN's limiting one, and a form with no vibrations of its own takes the entropy of r²SCAN's lowest. The walk's count of parallel paths can be threefold off. The temperatures stand for a working chip, an accelerated test and the hottest step in making its wiring, at zero pressure. The current's force isn't calculated here. Lengths are in Å, volumes in Å³, charges in e and moments in μB. Bader charges are rough, and are left out where the program found their basins unstable.", "search": {"about": "The potential tried hops of near atoms of either element into an empty site, and of two in a chain where one alone fell back. The defect had to stay within about 5 Å across, with at most three further misplaced atoms or empty sites. It sought no saddle over 7 eV. r²SCAN screened the likely hops by single points, and refined the lowest routes by climbing-image elastic bands.", "on the potential": {"forms": 4, "elastic bands": 16}, "in r²SCAN": {"single points": 4, "relaxations": 1, "elastic bands": 1}}, "effective formation energy of its lowest form, eV": {"r²SCAN": 1.91, "PBEsol": 2.01, "RPBE": 1.71, "spread": "0.30 eV, or 16% of their mean size"}, "supercell": [[7.7037, 7.7037, 7.7037], [-7.7037, 7.7037, 7.7037], [7.7037, -7.7037, 7.7037]], "perfect crystal, in r²SCAN": {"Al": {"mean Bader charge": -0.65, "mean Bader volume": 20.22}, "Lu": {"mean Bader charge": 1.3, "mean Bader volume": 16.65}}, "forms, with energies over each method's lowest": [{"form": 1, "energy, eV": {"r²SCAN": 0.0, "PBEsol": 0.0, "RPBE": 0.0}, "in r²SCAN": {"parts": [{"part": "Lu vacancy", "neighbours": {"Lu": "4 at 3.16", "Al": "12 at 3.25"}, "neighbours in the perfect cell": {"Al": "12 at 3.19", "Lu": "4 at 3.34"}, "neighbours' mean Bader charges": {"Lu": 1.36, "Al": -0.66}}], "structure": {"elements, in order": "Al64Lu31", "positions": [[4.793, 4.7932, 4.793], [10.5785, -2.9092, 10.5785], [2.8747, 2.8749, 4.7943], [-2.9096, 10.5784, 10.5782], [8.6949, 4.7721, 8.6947], [6.7124, 4.772, 6.7122], [6.7414, 2.8972, 8.6659], [0.9624, 10.6009, 14.4449], [8.6741, 0.9616, 12.517], [6.7422, 0.9703, 10.594], [6.7335, -0.9617, 12.517], [8.6653, -0.9704, 10.594], [4.829, -2.9095, 4.8289], [2.9106, -2.9106, 2.9106], [10.613, 2.8748, 12.5326], [-2.8747, 2.8747, 10.6131], [8.6661, -2.8973, 8.6661], [6.7415, -2.8973, 6.7413], [6.7127, -4.772, 8.6947], [0.9911, 2.9313, 14.4164], [4.7721, 8.6948, 8.6948], [10.6008, 0.9623, 14.445], [2.8972, 6.7414, 8.6658], [4.772, 6.7125, 6.7123], [4.8289, 4.8289, 12.4981], [2.9094, 4.8289, 10.5784], [2.9107, 2.9106, 12.4968], [4.8289, 2.9093, 10.5785], [0.9624, 0.9622, 4.8064], [-0.9911, 0.9912, 2.9316], [6.7415, 6.7414, 12.51], [0.9913, -0.9912, 2.9315], [8.6654, 4.8134, 16.3776], [6.742, 4.8133, 14.437], [6.7333, 2.8904, 16.369], [8.6741, 2.8902, 14.4457], [4.8134, 0.9703, 8.6654], [2.8904, 0.9615, 6.7334], [2.8903, -0.9617, 8.674], [4.8136, -0.9705, 6.7423], [0.9618, 8.6739, 12.517], [-0.9702, 8.6652, 10.5939], [-0.9615, 6.7332, 12.5171], [0.9704, 6.742, 10.5939], [-2.9092, 4.829, 4.8288], [2.8747, -2.8747, 10.6133], [2.8748, 10.613, 12.5325], [-2.9105, 2.9107, 2.9106], [4.8134, 8.6653, 16.3778], [2.8904, 8.674, 14.4458], [2.8905, 6.7333, 16.369], [4.8135, 6.7421, 14.4371], [0.9703, 4.8133, 8.6653], [-0.9703, 4.8133, 6.7419], [-0.9617, 2.8903, 8.6741], [0.9616, 2.8903, 6.7333], [0.9911, 0.991, 12.4758], [-0.9624, 0.9623, 10.6009], [6.7124, 6.7125, 20.1793], [0.9624, -0.9624, 10.6008], [-2.897, 8.666, 8.6659], [2.9317, 0.9912, 14.4162], [-4.7718, 6.7124, 8.6947], [-2.8971, 6.7413, 6.7412], [1.8239, 1.8236, 1.8238], [3.8389, -0.0022, 3.8387], [5.7669, 1.9086, 5.7669], [3.8653, -3.8652, 7.7059], [5.7672, -1.9088, 9.6403], [7.7039, 0.0, 7.7038], [9.6403, 1.9089, 9.6404], [11.5686, -0.0017, 11.5688], [5.8802, -5.8799, 5.8801], [-0.0016, 3.8383, 3.8381], [1.9086, 5.7668, 5.767], [0.0001, 0.0001, 7.7035], [1.9366, 1.9366, 9.6123], [3.8653, 3.8653, 7.7018], [5.8801, 5.8802, 9.527], [3.8385, 0.0021, 11.5688], [5.7954, 1.9369, 13.4706], [7.7054, 3.8655, 11.542], [1.9368, -1.9369, 5.795], [-3.8652, 3.8653, 7.7054], [-1.9088, 5.7669, 9.6404], [0.0, 7.7035, 7.7036], [1.9087, 9.6404, 9.6405], [0.0022, 3.8384, 11.569], [1.9368, 5.7949, 13.4708], [3.8655, 7.7054, 11.5418], [-1.9367, 1.9367, 5.7951], [3.8381, 3.8386, 15.4056], [5.7671, 5.7668, 17.3159], [-0.0022, 11.5688, 11.5688], [-5.8798, 5.8797, 5.8795]]}}}], "hops, with energies likewise": [{"hop": 1, "from form": 1, "to form": 1, "moves": ["Lu goes 2.98 Å along about ⟨111⟩, from Lu's site to Lu's site"], "saddle, eV": {"r²SCAN": 0.92, "PBEsol": 0.89, "RPBE": 0.78}, "r²SCAN Vineyard prefactor from form 1, THz": 1.5}], "directions": {"in any direction": {"the hops in one period of r²SCAN's route, each in some orientation and sense": [1, 1], "limiting hop": {"r²SCAN": 1, "PBEsol": 1, "RPBE": 1}, "migration barrier, eV": {"r²SCAN": 0.92, "PBEsol": 0.89, "RPBE": 0.78, "spread": "0.14 eV, or 16% of their mean size"}, "activation energy, with its formation, eV": {"r²SCAN": 2.83, "PBEsol": 2.89, "RPBE": 2.49, "spread": "0.40 eV, or 15% of their mean size"}, "r²SCAN migration volume": 3.9, "rates": {"r²SCAN unstable mode, i THz": 1.5, "r²SCAN Vineyard prefactor from form 1, in the fixed cell, THz": 1.5, "prefactor with thermal expansion, as used, THz": 3.9, "log10 of the passages over one such saddle each way, per second, over the number of defects in the lowest form": {"100 °C": {"r²SCAN": 0.2, "PBEsol": 0.6, "RPBE": 2.0, "spread": 1.8}, "300 °C": {"r²SCAN": 4.5, "PBEsol": 4.8, "RPBE": 5.7, "spread": 1.2}, "400 °C": {"r²SCAN": 5.7, "PBEsol": 6.0, "RPBE": 6.7, "spread": 1.0}}}, "log10 of the defect's own diffusion coefficient at 300 °C, in cm²/s": {"r²SCAN": -10.6, "PBEsol": -10.3, "RPBE": -9.4}, "limiting saddle, in r²SCAN": {"moving atoms": [{"element": "Lu", "off the straight line": 0.0, "neighbours": {"Al": "6 at 2.91"}, "Bader charge": 1.31, "Bader volume": 19.4}], "structure": {"elements, in order": "Al64Lu31", "positions": [[4.8148, 4.8148, 4.8148], [10.6083, -2.8678, 10.6082], [2.9046, 2.9046, 4.8358], [-2.8678, 10.6082, 10.6082], [8.677, 4.8315, 8.6769], [6.7251, 4.7937, 6.725], [6.7466, 2.9057, 8.6676], [0.964, 10.6094, 14.4502], [8.679, 0.9506, 12.5184], [6.742, 0.963, 10.5912], [6.7552, -0.9832, 12.5042], [8.6656, -0.9798, 10.5866], [4.8148, -2.8889, 4.8148], [2.9115, -2.9323, 2.9114], [10.6128, 2.8744, 12.5326], [-2.8746, 2.8744, 10.6128], [8.6564, -2.9056, 8.6563], [6.7182, -2.8454, 6.7181], [6.6098, -4.6839, 8.6666], [0.963, 3.0198, 14.3134], [4.8314, 8.6769, 8.6769], [10.6094, 0.964, 14.4502], [2.9058, 6.7466, 8.6676], [4.7937, 6.725, 6.725], [4.8148, 4.8148, 12.5184], [2.9092, 4.829, 10.5781], [2.9115, 2.9115, 12.475], [4.829, 2.9091, 10.5781], [0.9527, 0.9527, 4.7981], [-1.0939, 0.963, 3.0198], [6.7182, 6.7181, 12.5619], [0.963, -1.0939, 3.0198], [8.6543, 4.8148, 16.3826], [6.7205, 4.8006, 14.4588], [6.7239, 2.883, 16.3692], [8.6667, 2.8876, 14.4456], [4.8148, 0.9753, 8.6543], [2.883, 0.9619, 6.7238], [2.8876, -0.9617, 8.6666], [4.8006, -0.9485, 6.7204], [0.9507, 8.679, 12.5184], [-0.9798, 8.6656, 10.5866], [-0.9832, 6.7552, 12.5043], [0.963, 6.742, 10.5912], [-2.8888, 4.8148, 4.8148], [2.8745, -2.8747, 10.6128], [2.8745, 10.6128, 12.5326], [-2.9323, 2.9115, 2.9114], [4.8148, 8.6543, 16.3826], [2.8876, 8.6666, 14.4456], [2.883, 6.7239, 16.3692], [4.8006, 6.7205, 14.4588], [0.9753, 4.8148, 8.6543], [-0.9484, 4.8006, 6.7204], [-0.9616, 2.8876, 8.6666], [0.962, 2.883, 6.7238], [0.9733, 0.9733, 12.5351], [-0.957, 0.964, 10.6094], [6.725, 6.725, 20.201], [0.964, -0.9571, 10.6094], [-2.9056, 8.6563, 8.6563], [3.0199, 0.963, 14.3134], [-4.6838, 6.6097, 8.6666], [-2.8454, 6.7181, 6.7181], [0.9632, 0.9631, 0.9631], [3.7543, 0.0675, 3.7543], [5.7542, 1.918, 5.7541], [3.8377, -3.8458, 7.6979], [5.7718, -1.9117, 9.6353], [7.6961, 0.0199, 7.6961], [9.6372, 1.9061, 9.6371], [11.5791, 0.0079, 11.5791], [5.8753, -5.8453, 5.8753], [0.0676, 3.7543, 3.7542], [1.918, 5.7541, 5.7541], [-0.0076, -0.0076, 7.7235], [1.9335, 1.9335, 9.6097], [3.8755, 3.8754, 7.7116], [5.8754, 5.8753, 9.562], [3.8579, -0.0058, 11.5413], [5.792, 1.9317, 13.4753], [7.6979, 3.8376, 11.5615], [1.9317, -1.932, 5.7919], [-3.8457, 3.8376, 7.6979], [-1.9117, 5.7717, 9.6353], [0.0199, 7.6961, 7.696], [1.9061, 9.6372, 9.6371], [-0.0057, 3.8579, 11.5413], [1.9317, 5.792, 13.4754], [3.8377, 7.6979, 11.5615], [-1.9319, 1.9317, 5.7919], [3.7543, 3.7543, 15.4748], [5.7542, 5.7541, 17.3253], [0.008, 11.5791, 11.5791], [-5.8452, 5.8753, 5.8753]]}}}}, "for reference, copper's vacancy, calculated alike": {"migration barrier, eV": {"r²SCAN": 0.81, "PBEsol": 0.82, "RPBE": 0.69}, "activation energy, with its formation, eV": {"r²SCAN": 1.96, "PBEsol": 2.07, "RPBE": 1.68}}, "run_times": ["r²SCAN relaxation of the crystal, and its stresses in each functional, in our DFT code (6 atoms): 44 s on 16 vCPUs (AMD EPYC).", "r²SCAN relaxation in our DFT code (96 atoms): 16 s on 16 vCPUs (AMD EPYC).", "r²SCAN single point, with a search for lower electronic states, in our DFT code (96 atoms): 212 s on 16 vCPUs (AMD EPYC).", "PBEsol single point, with a search for lower electronic states, in our DFT code, 3 runs (95 to 96 atoms): 11 to 12 s each on one H200.", "RPBE single point, with a search for lower electronic states, in our DFT code, 3 runs (95 to 96 atoms): 11 to 12 s each on one H200.", "r²SCAN vibrations in our DFT code, 4 runs (95 to 96 atoms): 10 to 54 s each on one H200.", "search for forms and paths on a learned potential (95 atoms): 117 s on 16 vCPUs (Intel Xeon).", "r²SCAN single points on proposed structures in our DFT code (95 atoms): 10 s on one H200.", "r²SCAN relaxation in our DFT code (95 atoms): 7 s on one H200.", "r²SCAN climbing-image elastic band in our DFT code (95 atoms): 16 s on one H200.", "r²SCAN single point, with a search for lower electronic states, in our DFT code, 2 runs (95 atoms): 14 to 18 s each on one H200."]}